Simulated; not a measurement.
{"material": "P6₃mc CdS(11-20) on P4₂/mmc PtS(101)", "family": "junctions of semiconductors and insulators", "design": {"substrate": "PtS", "film": "CdS", "fit": 1}, "method": "One abrupt interface between two stoichiometric slabs in vacuum, at 0 K, with the film strained to the substrate. Indices are on the axes of each space group's standard setting. Each crystal was relaxed beforehand in r²SCAN+rVV10 in VASP. The learned potential PET-MAD ranked its faces and endings, and with D3 chose the arrangement, and but for magnetic metals and some other magnets set the film's thinning and inner displacements and each slab's far face, which DFT holds as they are. r²SCAN+rVV10 in our DFT code (PAW, 480 eV, dipole correction) relaxed up to 6 Å on each side of the interface, and the same atoms of each slab alone, for up to three pairs of endings. The values are those of the pair with the highest work of separation less the cost of its two cuts, which is the potential's less what the bare slabs gain in DFT. Band edges are those of the unstrained bulk crystals in HSE06, plus any spin–orbit shift from r²SCAN in VASP, lined up by the atoms' potentials in each slab's middle, and followed to the interface along any field there.", "check_against_measurements": {"summary": "The valence offsets were compared with published measurements on 103 pairs, whatever face was measured, and the conduction offsets on 40, many of them derived from measured gaps. They were 0.91 and 0.93 eV off (root mean square). Half of the valence offsets were within 0.38 eV, but 19 missed by over 1 eV, and the worst by 3.9 eV. Sorted afterwards, those with a face that is said to be made neutral by a partly filled plane, or with a warning of a field, did no better than predicting no change, and those with a gap of over 6 eV were about 1.2 eV off. The work and the dipole are unchecked. About a fifth of the library was added after this comparison: most of its magnets, ordered alloys and semimetals, every crystal of over 24 atoms, and those with Pr, Nd or a noble gas.", "properties": {"valence offset": {"bar": "missed, with a mean error in a change of 0.92 eV, against a bar of 0.35 and 1.76 for predicting no change", "least_change_taken_as_resolved": "0.95 eV"}, "conduction offset": {"bar": "missed, with a mean error in a change of 0.70 eV, against a bar of 0.35 and 1.42 for predicting no change", "least_change_taken_as_resolved": "0.95 eV"}}}, "warnings": ["Nothing tests how far the two crystals would react in time, or whether this interface could be grown. Other faces, endings or oxygen contents can give very different values."], "substrate": {"formula": "PtS", "space_group": "P4_2/mmc", "lattice_lengths_A": [3.476, 3.476, 6.121], "face": "(101)", "cells_in_the_ending": 1, "outer_planes_before_relaxing": "S, Pt₂ at 0.8 Å, S at 1.5 Å", "on_the_relaxed_bare_face": "each element's outermost atom lies at a depth of 0.0 Å for S and 0.8 Å for Pt", "hse06_gap_eV": 1.57, "r2scan_rvv10_gap_without_spin_orbit_coupling_eV": 0.8, "spin_orbit_coupling_included": true, "bare_ionisation_energy_eV": 6.04, "bare_electron_affinity_eV": 4.48}, "film": {"formula": "CdS", "space_group": "P6_3mc", "lattice_lengths_A": [4.149, 4.149, 6.761], "face": "(11-20)", "cells_in_the_ending": 1, "outer_planes_before_relaxing": "Cd₂S₂, Cd₂S₂ at 2.1 Å", "on_the_relaxed_bare_face": "each element's outermost atom lies at a depth of 0.0 Å for S and 0.6 Å for Cd", "note": "The lattice lengths are the unstrained crystal's, and the bare levels the strained film's.", "hse06_gap_eV": 2.19, "r2scan_rvv10_gap_without_spin_orbit_coupling_eV": 1.59, "spin_orbit_coupling_included": true, "bare_ionisation_energy_eV": 6.67, "bare_electron_affinity_eV": 4.48}, "fit": "1 cell of CdS(11-20) on 2 of PtS(101), with [0001] along [010], in 48.9 Å² and 100 atoms; the film is strained by +2.8% and −2.1% in the plane and −0.2% along its normal", "values": {"valence_offset_eV": -0.62, "conduction_offset_eV": 0.0, "work_of_separation_J_per_m2": 1.03, "shortest_distance_across_A": 2.39, "interface_dipole_eV": 0.01, "alignment": "between types I and II, as the two conduction edges are nearly level"}, "standard_errors": {}, "definitions": {"valence_offset_eV": "The film's valence edge less the substrate's.", "conduction_offset_eV": "The film's conduction edge less the substrate's.", "work_of_separation_J_per_m2": "The energy to part the interface into two relaxed slabs, with the film still strained.", "shortest_distance_across_A": "The shortest distance between an atom of the substrate and one of the film.", "interface_dipole_eV": "How far joining raises the film's levels against the substrate's, from where a common vacuum level puts them."}, "search": ["the learned potential PET-MAD, with D3's dispersion, relaxed 32 placings, and has a work of separation of 1.22 J/m² for this one", "PtS ends, before relaxing and in one cell of its face, in S, Pt₂ at 0.8 Å, S at 1.5 Å", "CdS ends, before relaxing and in one cell of its face, in Cd₂S₂, Cd₂S₂ at 2.1 Å"], "other_endings": [], "bonding": "shortest distance across 2.39 Å (S–Pt, the film's atom first); contacts within 1.17 times their covalent radii and 0.7 Å of both atoms' shortest: S–Pt 4.1 per nm² at 2.39–2.42 Å, Cd–Pt 6.1 per nm² at 2.76–2.87 Å", "structure": {"cell_A": [[6.953, 0.0, 0.0], [0.0, 7.04, 0.0], [0.0, 0.0, 53.76]], "symbols": "S Pt Pt S S Pt Pt S S Pt Pt S S Pt Pt S S Pt Pt S S Pt Pt S S Pt Pt S S Pt Pt S S Pt Pt S S Pt Pt S S Pt Pt S S Pt Pt S S Pt Pt S S Pt Pt S S Pt Pt S S Pt Pt S Cd Cd S S Cd Cd S S Cd Cd S S Cd Cd S S Cd Cd S S Cd Cd S S Cd Cd S S Cd Cd S S Cd Cd S S", "substrate_atoms": 64, "positions_from_the_learned_potential_A": [[6.95, 3.45, 6.59], [1.74, 2.14, 7.38], [0.0, 5.55, 7.4], [0.0, 0.76, 8.04], [0.0, 5.12, 9.6], [1.74, 3.78, 10.31], [0.0, 0.27, 10.32], [0.0, 2.45, 11.08], [0.0, 6.83, 12.58], [1.74, 5.5, 13.34], [0.0, 1.98, 13.34], [0.0, 4.16, 14.09], [0.0, 1.5, 15.6], [1.74, 0.17, 16.36], [0.0, 3.69, 16.36], [0.0, 5.88, 17.12], [0.0, 3.22, 18.63], [1.74, 1.89, 19.38], [0.0, 5.41, 19.38], [0.0, 0.56, 20.14], [0.0, 4.94, 21.65], [1.74, 3.61, 22.41], [0.0, 0.09, 22.41], [0.0, 2.28, 23.16], [6.94, 6.65, 24.69], [1.74, 5.4, 25.58], [0.01, 1.8, 25.41], [0.04, 3.98, 26.23], [6.92, 1.23, 27.64], [1.75, 6.88, 28.33], [6.67, 3.43, 28.46], [6.94, 5.58, 29.22], [3.48, 3.45, 6.59], [5.21, 2.14, 7.38], [3.48, 5.55, 7.4], [3.48, 0.76, 8.04], [3.48, 5.12, 9.6], [5.22, 3.78, 10.31], [3.48, 0.27, 10.32], [3.48, 2.45, 11.08], [3.48, 6.83, 12.58], [5.21, 5.5, 13.34], [3.48, 1.98, 13.34], [3.48, 4.16, 14.09], [3.48, 1.5, 15.6], [5.21, 0.17, 16.36], [3.48, 3.69, 16.36], [3.48, 5.88, 17.12], [3.48, 3.22, 18.63], [5.21, 1.89, 19.38], [3.48, 5.41, 19.38], [3.48, 0.56, 20.14], [3.48, 4.94, 21.65], [5.21, 3.61, 22.41], [3.48, 0.09, 22.41], [3.48, 2.28, 23.16], [3.49, 6.64, 24.68], [5.22, 5.31, 25.48], [3.48, 1.8, 25.4], [3.44, 3.97, 26.21], [3.54, 1.21, 27.6], [5.23, 6.83, 28.26], [3.79, 3.4, 28.44], [3.51, 5.53, 29.16], [4.31, 1.05, 46.56], [0.83, 2.61, 46.56], [2.0, 0.54, 47.17], [5.48, 3.13, 47.17], [4.66, 4.21, 45.05], [1.18, 6.49, 45.06], [2.08, 4.12, 44.97], [5.55, 6.59, 44.97], [4.64, 0.67, 42.88], [1.17, 2.99, 42.88], [2.09, 0.62, 42.95], [5.56, 3.04, 42.94], [4.67, 4.17, 40.85], [1.2, 6.53, 40.85], [2.11, 4.17, 40.85], [5.59, 6.54, 40.85], [4.67, 0.65, 38.78], [1.2, 3.01, 38.78], [2.11, 0.65, 38.78], [5.59, 3.02, 38.78], [4.67, 4.17, 36.71], [1.2, 6.53, 36.71], [2.11, 4.17, 36.71], [5.59, 6.54, 36.71], [4.61, 0.71, 34.75], [1.17, 3.05, 34.64], [2.08, 0.69, 34.66], [5.57, 3.05, 34.6], [4.67, 4.19, 32.51], [1.16, 6.58, 32.58], [2.12, 4.25, 32.59], [5.6, 6.5, 32.77], [4.51, 0.53, 30.86], [1.7, 3.32, 30.31], [1.98, 0.85, 30.61], [5.21, 2.92, 30.32]], "relaxed_positions_A": [[6.95, 3.45, 6.59], [1.74, 2.14, 7.38], [0.0, 5.55, 7.4], [0.0, 0.76, 8.04], [0.0, 5.12, 9.6], [1.74, 3.78, 10.31], [0.0, 0.27, 10.32], [0.0, 2.45, 11.08], [0.0, 6.83, 12.58], [1.74, 5.5, 13.34], [0.0, 1.98, 13.34], [0.0, 4.16, 14.09], [0.0, 1.5, 15.6], [1.74, 0.17, 16.36], [0.0, 3.69, 16.36], [0.0, 5.88, 17.12], [0.0, 3.22, 18.63], [1.74, 1.89, 19.38], [0.0, 5.41, 19.38], [0.0, 0.56, 20.14], [0.0, 4.94, 21.65], [1.74, 3.61, 22.41], [0.0, 0.09, 22.41], [0.0, 2.28, 23.16], [6.94, 6.66, 24.68], [1.73, 5.35, 25.48], [-0.02, 1.81, 25.44], [0.04, 3.98, 26.23], [6.9, 1.29, 27.68], [1.72, 6.94, 28.29], [6.67, 3.52, 28.49], [6.96, 5.69, 29.23], [3.48, 3.45, 6.59], [5.21, 2.14, 7.38], [3.48, 5.55, 7.4], [3.48, 0.76, 8.04], [3.48, 5.12, 9.6], [5.22, 3.78, 10.31], [3.48, 0.27, 10.32], [3.48, 2.45, 11.08], [3.48, 6.83, 12.58], [5.21, 5.5, 13.34], [3.48, 1.98, 13.34], [3.48, 4.16, 14.09], [3.48, 1.5, 15.6], [5.21, 0.17, 16.36], [3.48, 3.69, 16.36], [3.48, 5.88, 17.12], [3.48, 3.22, 18.63], [5.21, 1.89, 19.38], [3.48, 5.41, 19.38], [3.48, 0.56, 20.14], [3.48, 4.94, 21.65], [5.21, 3.61, 22.41], [3.48, 0.09, 22.41], [3.48, 2.28, 23.16], [3.48, 6.65, 24.68], [5.21, 5.32, 25.49], [3.49, 1.8, 25.42], [3.43, 3.97, 26.21], [3.5, 1.27, 27.65], [5.2, 6.91, 28.31], [3.76, 3.5, 28.46], [3.44, 5.64, 29.17], [4.29, 1.13, 46.71], [0.81, 2.69, 46.71], [1.98, 0.61, 47.32], [5.45, 3.21, 47.32], [4.64, 4.29, 45.2], [1.16, 6.57, 45.21], [2.06, 4.2, 45.12], [5.53, 6.66, 45.12], [4.62, 0.75, 43.02], [1.15, 3.07, 43.03], [2.06, 0.7, 43.09], [5.54, 3.12, 43.09], [4.65, 4.25, 41.0], [1.17, 6.61, 41.0], [2.09, 4.24, 41.0], [5.57, 6.62, 41.0], [4.65, 0.73, 38.93], [1.17, 3.09, 38.93], [2.09, 0.72, 38.93], [5.57, 3.1, 38.93], [4.65, 4.25, 36.86], [1.17, 6.61, 36.86], [2.09, 4.24, 36.86], [5.57, 6.62, 36.86], [4.64, 0.79, 34.86], [1.18, 3.17, 34.73], [2.11, 0.83, 34.91], [5.57, 3.15, 34.72], [4.65, 4.29, 32.63], [1.2, 6.78, 32.82], [2.1, 4.43, 32.71], [5.62, 6.61, 32.86], [4.59, 0.67, 30.92], [1.68, 3.42, 30.42], [2.12, 1.07, 30.98], [5.22, 3.08, 30.35]], "largest_force_eV_per_A": 0.079}, "run_times": ["structure search with the learned potential PET-MAD and D3 (100 atoms): 148 s on 16 vCPUs (AMD EPYC).", "r²SCAN+rVV10 potentials and edges of a bulk crystal in our DFT code, 2 runs (4 atoms): 5 to 8 s each on 16 vCPUs (Intel Xeon).", "HSE06 band edges of a bulk crystal in our DFT code, 2 runs (4 atoms): 8 to 23 s each on 16 vCPUs (Intel Xeon).", "r²SCAN+rVV10 relaxation of a slab in our DFT code, 3 runs (36 to 100 atoms): 25 to 379 s each on 16 vCPUs (AMD EPYC).", "r²SCAN+rVV10 single point of a slab in our DFT code, 3 runs (36 to 100 atoms): 34 to 159 s each on 16 vCPUs (AMD EPYC)."]}